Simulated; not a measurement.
{"title": "Diffusion of Zn through TiC, as an interstitial", "series": ["Guests in TiC, between the sites", "Zn in conducting carbides, between the sites"], "method": "Plane-wave PAW DFT in our DFT code, in a neutral periodic cell of the ideal crystal, of fixed size, at 0 K, with no zero-point energy or spin–orbit coupling. The learned potential PET-OMat-S 1.0 proposed starting structures, and gives none of the values. r²SCAN relaxed them with quicker settings: a 2×2×2 k-mesh, a smearing of 0.2 eV, coarser grids, larger cores for a host's late metals, and plane waves that fade out around 390 eV. r²SCAN's energies are single points at those structures, on a 6×6×6 mesh (interpolated from a coarser one) with that cutoff at 390 eV and a search for lower electronic and magnetic states, and are extrapolated from a smearing of 0.1 eV to none. PBEsol, RPBE and optB86b-vdW gave single points on the coarse mesh, with spin only where r²SCAN has moments and with those structures stretched to each one's own lattice, and take r²SCAN's correction for the mesh.", "search": "The potential found 16 forms and tried 118 paths between them. r²SCAN then made 21 relaxations, screened the saddles that could matter by single points, and made 3 climbing-image elastic bands, from bent starts. No saddle's vibrations were calculated. The search lets the guest push out a host atom that stays near, but adds no other defect to the ideal crystal. This is diffusion through the perfect lattice, while in a real film grain boundaries are often much faster.", "definitions": "The migration barrier is the highest saddle of the lowest path found on which the guest can travel without end, over the defect's lowest form. The highest saddle over the guest's own element is the solution energy plus the barrier. The guest comes from hexagonal close-packed Zn. The host's formation energy takes its carbon from diamond. A relaxation volume is by how much the defect would swell a free crystal, and directions are on the conventional cell's three axes.", "known_errors": "Interstitials' barriers in compounds haven't been checked against measurements. In tests, a final mesh 1.6 times as dense moved 9 barriers by 0.01 eV on average (0.4% of their size, and 0.03 eV at most), and 21 vacancies' formation energies by 0.03 eV on average (1.4% of their size, and 0.13 eV at most). Cells of twice the size moved 14 barriers by 0.09 eV on average (3.0% of their size, and 0.39 eV at most), and 12 vacancies' formation energies by 0.07 eV on average (2.3% of their size, and 0.29 eV at most). VASP in our DFT code's place moved 7 barriers by 0.01 eV on average (0.3% of their size, and 0.02 eV at most), and 4 vacancies' formation energies by 0.01 eV on average (0.3% of their size, and 0.02 eV at most). The search can miss a lower path or form. Of 53 routes that a test searched again, twice as hard and with other potentials, 4 ended with a saddle or a resting form over 0.1 eV lower, and 2 with one that much higher, by up to 23% of the barrier. ", "host": {"name": "TiC", "structure": "rock salt", "space_group": "Fm-3m (225)", "r²SCAN lattice constants, Å": [4.328, 4.328, 4.328], "r²SCAN bulk modulus, GPa": 263, "supercell": "128 sites, at least 12.24 Å from their images", "formation energy, eV per atom": {"r²SCAN": -1.04, "PBEsol": -0.93, "RPBE": -0.88, "optB86b-vdW": -0.97}, "r²SCAN mean Bader charges, e": {"Ti": 1.79, "C": -1.79}, "r²SCAN chemical potentials, in eV from the pure elements'": {"Ti-rich (where C vacancies cost nothing)": {"Ti": -1.29, "C": -0.8}, "C-rich": {"Ti": -2.09, "C": 0.0}}}, "values": {"migration barrier, eV": {"r²SCAN": 2.4, "PBEsol": 2.98, "RPBE": 2.74, "optB86b-vdW": 2.73}, "solution energy, eV": {"r²SCAN": 6.06, "PBEsol": 5.64, "RPBE": 5.64, "optB86b-vdW": 5.82}, "highest saddle over the guest's own element, eV": {"r²SCAN": 8.46, "PBEsol": 8.62, "RPBE": 8.38, "optB86b-vdW": 8.55}, "directions": "That barrier is for travel in all three dimensions.", "with the guest never resting on a host atom's site": {"lowest such form over the lowest of all, eV": {"r²SCAN": 0.63, "PBEsol": 1.25, "RPBE": 1.13, "optB86b-vdW": 1.07}, "migration barrier from that form, eV": {"r²SCAN": 1.78, "PBEsol": 1.73, "RPBE": 1.61, "optB86b-vdW": 1.66}}, "agreement": "r²SCAN, PBEsol, RPBE and optB86b-vdW put the migration barrier from 2.40 to 2.98 eV, a spread of 24% of r²SCAN's value."}, "rates": {"about": "Each is log₁₀ of a rate in s⁻¹, as ν exp(−E/kT) with that functional's energy. ν is 5.3 THz, the frequency in a sine-shaped well of the limiting hop's r²SCAN height, length and mass. That leaves out the entropy and the number of equivalent hops, which can add two or more decades, and an error of 0.1 eV is 0.75 decades at 400 °C.", "one interstitial's passages over the highest saddle": {"100 °C": {"r²SCAN": -19.7, "PBEsol": -27.6, "RPBE": -24.3, "optB86b-vdW": -24.1}, "400 °C": {"r²SCAN": -5.3, "PBEsol": -9.6, "RPBE": -7.8, "optB86b-vdW": -7.7}, "800 °C": {"r²SCAN": 1.4, "PBEsol": -1.3, "RPBE": -0.1, "optB86b-vdW": -0.1}}}, "the lowest form, in r²SCAN": {"form": "The guest is on a site of C, 0.06 Å from its centre. An atom of C (2.0 Å from the guest) lies off the sites, 1.49 Å from an atom of C.", "guest's nearest atoms' distances, Å": {"C": [2.04], "Ti": [2.37, 2.37, 2.4, 2.41, 2.41, 2.47]}, "guest's Bader charge, e": -0.27, "guest's Bader volume, Å³": 13.2, "guest's moment, μB": 0.0, "relaxation volume, Å³": 17.7, "atoms around the guest (x y z from it, Å)": "C 1.04 -1.42 -1.04; Ti -2.37 0.05 -0.01; Ti 0.01 0.04 2.37; Ti 0.03 2.40 -0.03; Ti 2.41 0.10 -0.07; Ti 0.07 0.10 -2.41; Ti -0.17 -2.45 0.17; C 0.17 -2.08 -2.04; C 2.05 -2.08 -0.16; C -2.11 0.04 -2.18; C 2.18 0.04 2.11; C -2.15 0.04 2.15; C -2.18 -2.14 -0.01; C 0.01 -2.14 2.19; C 0.02 2.21 2.14; C -2.14 2.21 -0.02; C 2.20 2.21 -0.04; C 0.04 2.21 -2.20; C 2.29 0.10 -2.29"}, "the highest saddle, in r²SCAN": {"on a hop in which": "the guest moves 2.16 Å", "guest's nearest atoms' distances, Å": {"C": [1.8, 1.81], "Ti": [2.1, 2.1]}, "guest's Bader charge, e": 0.43, "guest's Bader volume, Å³": 9.0, "guest's moment, μB": 0.0, "relaxation volume, Å³": 20.0, "atoms around the guest (x y z from it, Å)": "C -1.28 0.00 1.28; C 1.28 0.00 -1.28; Ti 1.48 0.00 1.48; Ti -1.48 0.00 -1.48; C 1.12 2.11 1.12; C -1.12 -2.11 -1.12; C 1.12 -2.11 1.12; C -1.12 2.11 -1.12; Ti -1.11 2.13 1.11; Ti -1.11 -2.13 1.11; Ti 1.11 -2.13 -1.11; Ti 1.11 2.13 -1.11; Ti -1.10 0.00 3.32; Ti -3.32 0.00 1.10; Ti 3.32 0.00 -1.10; Ti 1.10 0.00 -3.32"}, "path": {"about": "Energies here are r²SCAN's with the quicker settings, over form A, which is the lowest with the final ones. These hops can be repeated without end, and each round advances the guest by 2.16 Å along [0 1 0] on average.", "forms": {"A": {"energy, eV": 0.0, "form": "The guest is on a site of C, 0.06 Å from its centre. An atom of C (2.0 Å from the guest) lies off the sites, 1.49 Å from an atom of C."}, "B": {"energy, eV": 0.56, "form": "The guest lies off the sites, 1.86 Å from the nearest."}}, "hops": [{"from": "B", "to": "B", "in which": "the guest moves 2.16 Å", "top, eV": 2.36}]}, "run_times": ["r²SCAN relaxation of the perfect supercell, in our DFT code (128 atoms): 61 s on 16 vCPUs (AMD EPYC).", "r²SCAN single points at the full cutoff, on the fine mesh with a search for lower electronic states, and on the coarse mesh, in our DFT code, 4 runs (128 to 129 atoms): 355 to 452 s each on 32 vCPUs (AMD EPYC, Intel Xeon).", "single points in PBEsol, RPBE, optB86b-vdW, in our DFT code, 2 runs (128 to 129 atoms): 114 to 734 s each on 8 vCPUs (AMD EPYC, Intel Xeon).", "relaxations of a reference crystal or molecule in each functional, in our DFT code, 8 runs (2 to 8 atoms): 4 to 12 s each on 8 vCPUs (AMD EPYC).", "a search for forms and paths with the learned potential PET-OMat-S 1.0, which only proposes structures (129 atoms): 1,563 s on 8 vCPUs (AMD EPYC).", "a stretch of the search for the lowest path, which is many r²SCAN relaxations and elastic bands, in our DFT code (129 atoms): 1,851 s on 16 vCPUs (AMD EPYC)."]}